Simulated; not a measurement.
{"reaction": "BBr2NH2 + NH3 → BBr(NH2)2 + HBr", "what": "Protolysis in the gas: the NH2 of NH3 takes the place of Br on B, and that leaves with its H.", "about": "One reaction of two uncharged molecules in the gas. The first is a precursor for atomic layer or chemical vapour deposition, a fragment of one or the product of its earlier exchanges, and the other a co-reactant, etchant, by-product or radical that it may meet. Such reactions run where doses overlap, and are only analogues of those on a surface. The reaction was listed by rule, so the same pair may react faster in another way, and its molecules may never have been made. Each is taken as a monomer, though some, such as BH3 and many of Al's, dimerise. Formulas show which atoms are joined, and no multiple bonds.", "method": {"program": "PySCF 2.15.1, in Gaussian basis sets with density fitting. Elements beyond Kr have scalar-relativistic core potentials, and lighter ones no relativity.", "search": "The learned potential OrbMol-v2 searched each molecule's shapes, conformers and spins. It sought the path from random guesses with the bonds half made, and by drawing the free molecules together, and followed each saddle down on both sides. Isomers of one complex are taken to interconvert freely.", "structures": "The lowest few forms of each molecule and the lowest path's saddles were relaxed in ωB97X-D3(BJ), in def2-TZVP with def2-SVP on C and H. So were that path's intermediates, and the reactants' complex and the deepest one where the potential binds them by over 34 kJ/mol, in one whole spin. That functional also gave the harmonic vibrations (by finite differences), the dipoles, the Mayer bond orders and the Hirshfeld charges, whose free atoms are spherical, spin-restricted Hartree–Fock ones.", "energies": "Single points on those structures in def2-TZVPD, with no counterpoise correction. ωB97M-V is the main method, and each molecule has the spin that is lowest in it. Open shells are unrestricted, and so is a singlet saddle, pair's complex or molecule with a partly filled d shell, where ωB97X-D3(BJ) finds that lower. Those states were tested for stability only in that functional, from which the others start. The d⁰ molecules of Cr, Ru and Os were tested too, unless a doubt says otherwise, but are taken as open shells only where all four functionals prefer that by 8 kJ/mol or more, since exact exchange favours it. Other singlet molecules are restricted and untested. r²SCAN has no exact exchange, and usually puts barriers too low. Spin–orbit coupling is left out, but for the levels of free O, OH and halogen atoms, which are from separate first-order PBE0 runs in our DFT code.", "CCSD(T)": "On restricted Hartree–Fock orbitals with a frozen core, in def2-TZVPP, plus MP2's change on going to def2-QZVPP. It isn't extrapolated to a complete basis. Transition metals' outer s and p shells, and the d shells of Ga to Br and In to I, are correlated in these valence bases with no counterpoise correction, which overbinds their saddles and complexes (by up to 26 kJ/mol, or 39%, in a few tests in MP2).", "thermal_terms": "Ideal gases at 1 bar, of rigid rotors with unscaled harmonic vibrations, each in one conformer. The entropy of modes under about 100 cm⁻¹ is damped by Grimme's formula. All the methods share these terms.", "rates": "Transition-state theory from the free reactants over each saddle, with Eckart's tunnelling. That is in series with their meeting, as hard spheres 5 Å across, and with the products' parting, by detailed balance with such a meeting (or for a single product, with its falling apart at kT/h). They're forward rates, in the limit of high pressure, with any complex in a steady state. An error of 10 kJ/mol changes one eightfold at 300 °C. The shared entropies' error can be tenfold too, and isn't in the spread."}, "known_errors": ["Against measurements on small molecules, ωB97M-V missed three of our five marks. Its reaction enthalpies are off by 7 kJ/mol on average (8%) in 27 cases with no transition metal, which passed, and by 20 (24%) in 14 with one, which missed. Its 16 rates of abstraction are off threefold on average, which passed. Its 12 other rates are off twentyfold, and their changes between like cases by 106%, which missed. The worst are its only two of transition metals: Ti(NMe2)4 with NH3 is ten million times too slow, for no known reason, and Fe(CO)4 with H2, which changes spin, 20,000 times too fast. Its 20 activation energies are off by 7 kJ/mol (42%), which missed. In that order CCSD(T), which lacks that Ti case, is off by 6%, 16%, elevenfold, eightfold and 21%. Four more cases have no calculated rate. Nearly all the rates are of silanes and germanes, and none is of Mo, W, Ru, Rh or Ir, nor of an exchange between centres, a silylation, an addition to an oxo or a transfer of O.", "In 47 random cases with a rate, most of them small, a separate search from other random starts gave one over ten times higher in 1 (2%), by 300,000 times, and over ten times lower in 2.", "DFT refines only the potential's lowest saddle for a stage, unless that fails. "], "molecules": {"BBr2NH2": {"spin": "singlet", "reacting_bonds": ["B–Br 1.92 Å, order 1.26"], "charges_e": ["B +0.13"], "dipole_D": 2.85, "symmetry_number": 2}, "NH3": {"spin": "singlet", "reacting_bonds": ["H–N 1.01 Å, order 1.00"], "dipole_D": 1.7, "symmetry_number": 3}, "BBr(NH2)2": {"spin": "singlet", "reacting_bonds": ["B–N 1.41 Å, order 1.47"], "charges_e": ["B +0.17"], "dipole_D": 3.07, "symmetry_number": 2}, "HBr": {"spin": "singlet", "reacting_bonds": ["H–Br 1.42 Å, order 0.99"], "dipole_D": 0.95, "symmetry_number": 1}}, "reaction_enthalpy_at_298_K_kJ_mol": {"ωB97M-V": -29.3, "PW6B95-D3(BJ)": -27.2, "PBE0-D3(BJ)": -25.6, "r²SCAN-D4": -25.7, "CCSD(T)": -23.8, "range": "5.5 kJ/mol, 21% of their mean size", "signs": "agree"}, "of_which_zero_point_kJ_mol": -6.2, "reaction_entropy_at_298_K_J_mol_K": -4.3, "ωB97M-V_reaction_free_energy_at_1_bar_kJ_mol": {"100 °C": -27.8, "200 °C": -27.7, "300 °C": -27.7, "400 °C": -27.9}, "paths": [{"whole_spin": "singlet", "tries": 264, "path": "The lowest found. A lower one may exist.", "stages": [{"saddle_between": "the reactants' complex and the products' complex, by descents in DFT", "imaginary_mode_cm-1": "221i", "enthalpy_over_the_free_reactants_at_298_K_kJ_mol": {"ωB97M-V": 10.6, "PW6B95-D3(BJ)": 13.4, "PBE0-D3(BJ)": 2.5, "r²SCAN-D4": 3.5, "CCSD(T)": 19.1, "range": "16.6 kJ/mol, 169% of their mean size", "signs": "agree"}, "of_which_zero_point_kJ_mol": 8.3, "entropy_at_298_K_J_mol_K": -143.3, "parting": ["B–Br 2.83 Å, order 0.39", "H–N 1.08 Å, order 0.74"], "forming": ["B–N 1.55 Å, order 0.98", "H–Br 2.01 Å, order 0.31"], "charge_on_the_first_reactants_atoms_e": -0.36, "structure_Å": "N 0.00 0.00 0.00; H -0.24 -0.96 0.21; H 0.94 0.23 0.27; B -0.63 0.64 -1.06; Br -2.29 0.05 -1.80; Br 1.25 0.38 -3.16; N -0.25 2.12 -1.36; H 0.18 2.60 -0.58; H -1.04 2.66 -1.71; H 0.46 1.93 -2.16"}], "lowest_complexes_found": [{"what": "the reactants' complex", "enthalpy_over_the_free_reactants_at_298_K_kJ_mol": {"ωB97M-V": -44.4, "PW6B95-D3(BJ)": -37.5, "PBE0-D3(BJ)": -49.0, "r²SCAN-D4": -42.8, "range": "11.5 kJ/mol, 26% of their mean size", "signs": "agree"}, "entropy_at_298_K_J_mol_K": -143.7, "parting": ["B–Br 2.02 Å, order 1.13", "H–N 1.02 Å, order 0.94"], "forming": ["B–N 1.64 Å, order 0.77", "H–Br 2.97 Å, order 0.00"], "charge_on_the_first_reactants_atoms_e": -0.4}]}], "rates": {"°C": [100, 200, 300, 400], "log10_rate_constant_cm3_per_molecule_and_s": {"ωB97M-V": [-15.4, -14.9, -14.6, -14.4], "PW6B95-D3(BJ)": [-15.8, -15.2, -14.9, -14.6], "PBE0-D3(BJ)": [-14.3, -14.0, -13.9, -13.7], "r²SCAN-D4": [-14.4, -14.2, -14.0, -13.8], "CCSD(T)": [-16.6, -15.9, -15.4, -15.0], "range": [2.3, 1.9, 1.5, 1.3]}, "ωB97M-V_log10_chance_per_collision": [-6.1, -5.7, -5.5, -5.3], "ωB97M-V_limited_at_300_°C_by": "a saddle", "ωB97M-V_tunnelling_factor_at_the_highest_saddle": [1.0, 1.0, 1.0, 1.0]}, "run_times": ["search over shapes, conformers and spins, with the learned potential OrbMol-v2, 4 runs (2 to 8 atoms): 12 to 27 s each on 4 vCPUs (AMD EPYC, Intel Xeon).", "ωB97X-D3(BJ) relaxations and vibrations, and single points in four functionals, in PySCF, 2 runs (6 to 8 atoms): 138 to 155 s each on 8 vCPUs (Intel Xeon).", "ωB97X-D3(BJ) relaxations and vibrations, and single points in four functionals, in PySCF, 2 runs (2 to 4 atoms): 10 to 16 s each on 4 vCPUs (AMD EPYC).", "search for a reaction's path, with the learned potential OrbMol-v2, 2 runs (10 atoms): 225 to 307 s each on 16 vCPUs (AMD EPYC).", "ωB97X-D3(BJ) saddle search and vibrations, and single points in four functionals, in PySCF (10 atoms): 1,340 s on 8 vCPUs (Intel Xeon).", "ωB97X-D3(BJ) relaxation of a complex, its vibrations, and single points in four functionals, in PySCF (10 atoms): 269 s on 8 vCPUs (AMD EPYC).", "CCSD(T) in a triple-zeta basis, and MP2 in that and a quadruple-zeta one, in PySCF (10 atoms): 801 s on 16 vCPUs (AMD EPYC).", "CCSD(T) in a triple-zeta basis, and MP2 in that and a quadruple-zeta one, in PySCF, 2 runs (6 to 8 atoms): 110 to 146 s each on 8 vCPUs (AMD EPYC).", "CCSD(T) in a triple-zeta basis, and MP2 in that and a quadruple-zeta one, in PySCF, 2 runs (2 to 4 atoms): 6 to 8 s each on 4 vCPUs (AMD EPYC)."]}